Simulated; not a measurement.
{"material": "Pm-3m TbZn(110) on Fm-3m SrF₂(111)", "family": "metals on semiconductors and insulators", "design": {"substrate": "SrF2", "film": "TbZn", "fit": 1}, "method": "One abrupt interface between two stoichiometric slabs in vacuum, at 0 K, with the film strained to the substrate. Indices are on the axes of each space group's standard setting. Each crystal was relaxed beforehand in r²SCAN+rVV10 in VASP. The learned potential PET-MAD ranked its faces and endings, and with D3 chose the arrangement, and but for magnetic metals and some other magnets set the film's thinning and inner displacements and each slab's far face, which DFT holds as they are. r²SCAN+rVV10 in our DFT code (PAW, 480 eV, dipole correction) relaxed up to 6 Å on each side of the interface, and the same atoms of each slab alone, for up to three pairs of endings. The values are those of the pair with the highest work of separation less the cost of its two cuts, which is the potential's less what the bare slabs gain in DFT. Band edges are those of the unstrained bulk crystals in HSE06, plus any spin–orbit shift from r²SCAN in VASP, lined up by the atoms' potentials in each slab's middle, and followed to the interface along any field there.", "check_against_measurements": {"summary": "The barriers were compared with published measurements on 249 pairs, whatever face was measured and with a pair's two barriers related by its measured gap, and were 0.45 eV off for electrons and 0.53 for holes (root mean square), with the largest misses on wide gaps. Their differences between two substrates under one metal beat predicting none, though for electrons only narrowly without the gaps of over 5 eV, but those between two metals on one substrate didn't: they were 0.44 eV off against 0.38, though 70% of those measured at 0.2 eV or more had the right sign. The works were compared with those of 62 pairs, mostly from liquid drops on ceramics or glass and then raised by 28% (the median by which the solid metals' calculated surface energies exceed their liquids' measured surface tensions), and were 0.76 J/m² too high on average, most of all on nitrides, SiC and diamond, and their differences were worse than predicting none (1.04 against 0.54 J/m²). The dipole is unchecked. Where two metals' barriers were calculated to differ by 0.65 eV or more, the measured difference was typically a third of that, so a ranking of metals is the calculation's, and may not hold in real contacts. The 25 electron barriers that were calculated at 0.6 eV or less, with 1.5 eV or more for holes, were 0.5 eV too low on average. About a fifth of the library was added after this comparison: most of its magnets, ordered alloys and semimetals, every crystal of over 24 atoms, and those with Pr, Nd or a noble gas. Eleven electron barriers with those metals, seven of them Cr's, were then 0.77 eV off, or 0.43 without Cr on BN, which was 2.2 eV too low. Three more were stopped unfinished.", "properties": {"electron barrier": {"bar": "missed, with an error in a change of substrate of 0.63 eV, against a bar of 0.40 and 1.31 for predicting no change", "least_change_taken_as_resolved": "0.65 eV"}, "hole barrier": {"bar": "missed, with an error in a change of substrate of 0.80 eV, against a bar of 0.40 and 1.71 for predicting no change", "least_change_taken_as_resolved": "0.8 eV"}}, "failed": {"a barrier's change between two metals on one substrate": "an error of 0.44 eV, against a bar of 0.40 and 0.38 for predicting no change", "work of separation": "an error in a change of 1.04 J/m², against a bar of 0.45 and 0.54 for predicting no change"}}, "known_limit": "Against measurements of liquid metals on crystals with a gap, this method's works of separation did worse than predicting no change. They are those of ideal, clean faces, and can be many times the measured ones, above all on diamond, SiC and nitrides. Where our DFT code holds a lanthanide's 4f shell in the core, it uses pslibrary's PAW files with an added f projector. That projector was set by agreement with VASP, so a repeat in VASP isn't wholly independent. Our DFT code often warns that a k-mesh, which is shifted off Γ, lacks the crystal's symmetry. For 107 bulk crystals with that warning, the HSE06 gaps were within 0.1 eV of VASP's. Its effect on the slabs is untested.", "warnings": ["The 4f electrons of Tb are held in the core, as for a trivalent atom, by pslibrary's PAW files with an added f projector that was set by agreement with VASP.", "Nothing tests how far the two crystals would react in time, or whether this interface could be grown. Other faces, endings or oxygen contents can give very different values."], "caution": "Some of these results are doubtful; see the notes after them.", "substrate": {"formula": "SrF2", "space_group": "Fm-3m", "lattice_lengths_A": [5.774, 5.774, 5.774], "face": "(111)", "cells_in_the_ending": 1, "outer_planes_before_relaxing": "F, Sr at 0.8 Å, F at 1.7 Å", "on_the_relaxed_bare_face": "each element's outermost atom lies at a depth of 0.0 Å for F and 0.8 Å for Sr", "hse06_gap_eV": 9.07, "r2scan_rvv10_gap_without_spin_orbit_coupling_eV": 7.5, "spin_orbit_coupling_included": true, "bare_ionisation_energy_eV": 9.41, "bare_electron_affinity_eV": 0.34}, "film": {"formula": "TbZn", "space_group": "Pm-3m", "lattice_lengths_A": [3.546, 3.546, 3.546], "face": "(110)", "cells_in_the_ending": 1, "outer_planes_before_relaxing": "TbZn, TbZn at 2.5 Å", "on_the_relaxed_bare_face": "each element's outermost atom lies at a depth of 0.0 Å for Tb and 0.0 Å for Zn", "note": "The lattice lengths are the unstrained crystal's, and the bare levels the strained film's.", "bare_work_function_eV": 3.66}, "fit": "4 cells of TbZn(110) on 5 of SrF₂(111), with [001] along [1-21], in 72.2 Å² and 130 atoms; the film is strained by +1.8% and −0.3% in the plane and −0.4% along its normal", "values": {"electron_barrier_eV": 2.34, "hole_barrier_eV": 6.73, "work_of_separation_J_per_m2": 0.81, "shortest_distance_across_A": 2.25, "interface_dipole_eV": 0.99}, "standard_errors": {}, "definitions": {"electron_barrier_eV": "The substrate's conduction edge less the Fermi level.", "hole_barrier_eV": "The Fermi level less the substrate's valence edge.", "work_of_separation_J_per_m2": "The energy to part the interface into two relaxed slabs, with the film still strained.", "shortest_distance_across_A": "The shortest distance between an atom of the substrate and one of the film.", "interface_dipole_eV": "How far joining raises the film's levels against the substrate's, from where a common vacuum level puts them."}, "search": ["the learned potential PET-MAD, with D3's dispersion, relaxed 32 placings, and has a work of separation of 1.02 J/m² for this one", "SrF₂ ends, before relaxing and in one cell of its face, in F, Sr at 0.8 Å, F at 1.7 Å", "TbZn ends, before relaxing and in one cell of its face, in TbZn, TbZn at 2.5 Å", "the potential has no spin, and was given Y in place of Tb"], "other_endings": [], "bonding": "shortest distance across 2.25 Å (Tb–F, the film's atom first); contacts within 1.17 times their covalent radii and 0.7 Å of both atoms' shortest: Tb–F 5.5 per nm² at 2.25–2.32 Å, Zn–Sr 4.2 per nm² at 3.46–3.56 Å", "structure": {"cell_A": [[0.0, 7.072, 0.0], [-10.207, -3.536, 0.0], [0.0, 0.0, 44.8]], "symbols": "F Sr F F Sr F F Sr F F Sr F F Sr F F Sr F F Sr F F Sr F F Sr F F Sr F F Sr F F Sr F F Sr F F Sr F F Sr F F Sr F F Sr F F Sr F F Sr F F Sr F F Sr F F Sr F F Sr F F Sr F F Sr F F Sr F F Sr F F Sr F F Sr F F Sr F Tb Zn Tb Zn Tb Zn Tb Zn Tb Zn Tb Zn Tb Zn Tb Zn Tb Zn Tb Zn Tb Zn Tb Zn Tb Zn Tb Zn Tb Zn Tb Zn Tb Zn Tb Zn Tb Zn Tb Zn", "substrate_atoms": 90, "positions_from_the_learned_potential_A": [[-8.16, 0.0, 7.0], [-6.12, 1.18, 7.81], [-8.16, 2.36, 8.65], [-6.12, 1.18, 10.29], [-8.17, 2.36, 11.13], [-8.17, -0.0, 11.97], [-8.17, 2.36, 13.63], [-8.17, -0.0, 14.47], [-6.12, 1.18, 15.3], [-8.17, -0.0, 16.97], [-6.12, 1.18, 17.8], [-8.17, 2.36, 18.63], [-6.12, 1.18, 20.3], [-8.19, 2.35, 21.07], [-8.2, 0.02, 22.04], [-8.21, 2.35, 23.79], [-8.15, -0.02, 24.49], [-6.22, 1.24, 25.5], [-4.08, 0.0, 7.0], [-2.04, 1.18, 7.81], [-4.08, 2.36, 8.65], [-2.04, 1.18, 10.29], [-4.08, 2.36, 11.13], [-4.08, -0.0, 11.97], [-4.08, 2.36, 13.63], [-4.08, -0.0, 14.47], [-2.04, 1.18, 15.3], [-4.08, -0.0, 16.97], [-2.04, 1.18, 17.8], [-4.08, 2.36, 18.63], [-2.04, 1.18, 20.3], [-4.08, 2.33, 21.04], [-4.08, -0.02, 21.99], [-4.08, 2.24, 23.61], [-4.08, -0.04, 24.49], [-1.94, 1.25, 25.51], [-6.12, 3.54, 7.0], [-4.08, 4.71, 7.81], [-6.12, -1.18, 8.65], [-4.08, 4.72, 10.29], [-6.13, -1.18, 11.13], [-6.12, 3.54, 11.97], [-6.12, -1.18, 13.63], [-6.12, 3.54, 14.47], [-4.08, 4.71, 15.3], [-6.12, 3.54, 16.97], [-4.08, 4.71, 17.8], [-6.12, -1.18, 18.63], [-4.08, 4.71, 20.3], [-6.12, -1.16, 21.08], [-6.14, 3.52, 21.95], [-6.16, -1.1, 23.62], [-6.04, 3.52, 24.32], [-4.08, 4.7, 24.95], [-10.2, -3.53, 7.0], [-8.16, -2.36, 7.81], [-10.2, -1.18, 8.65], [-8.16, -2.36, 10.29], [-0.0, 2.36, 11.13], [0.0, 0.0, 11.97], [-10.21, -1.18, 13.63], [0.0, 0.0, 14.47], [-8.17, -2.36, 15.3], [0.0, 0.0, 16.97], [-8.17, -2.36, 17.8], [-10.21, -1.18, 18.63], [-8.17, -2.36, 20.3], [-10.19, -1.19, 21.07], [-10.17, -3.51, 22.04], [-10.16, -1.18, 23.8], [-0.01, 7.06, 24.5], [-7.57, -2.21, 25.62], [-2.04, 3.54, 7.0], [-10.2, 1.18, 7.81], [-2.04, 5.89, 8.65], [-10.21, 1.18, 10.29], [-2.04, 5.89, 11.13], [-2.04, 3.54, 11.97], [-2.04, 5.89, 13.63], [-2.04, 3.54, 14.47], [-0.0, 4.71, 15.3], [-2.04, 3.54, 16.97], [0.0, 4.71, 17.8], [-2.04, 5.89, 18.63], [0.0, 4.71, 20.3], [-2.04, 5.91, 21.08], [-2.03, 3.52, 21.94], [-2.0, 5.98, 23.61], [-2.13, 3.52, 24.32], [-0.68, 4.89, 25.66], [-1.56, 1.41, 37.8], [-9.22, 3.18, 37.78], [-9.22, -2.12, 35.32], [-1.56, -0.36, 35.36], [-1.56, 1.41, 32.84], [-9.22, 3.18, 32.84], [-9.24, -2.13, 30.36], [-1.56, -0.37, 30.28], [-1.66, 1.4, 27.78], [-9.22, 3.14, 28.01], [-6.66, -2.13, 37.8], [-4.12, 3.18, 37.78], [-4.12, 4.95, 35.32], [-6.66, 3.18, 35.36], [-6.67, -2.12, 32.84], [-4.12, 3.18, 32.84], [-4.12, 4.93, 30.4], [-6.67, 3.19, 30.27], [-6.8, -2.12, 27.76], [-4.12, 3.34, 27.92], [-1.56, 4.94, 37.8], [-9.22, -0.36, 37.78], [-9.22, 1.41, 35.32], [-1.56, 3.18, 35.36], [-1.56, 4.95, 32.84], [-9.22, -0.36, 32.84], [-9.19, 1.41, 30.38], [-1.55, 3.19, 30.28], [-1.45, 4.96, 27.78], [-9.18, -0.32, 28.0], [-6.66, 1.41, 37.8], [-4.12, -0.36, 37.78], [-4.12, 1.41, 35.32], [-6.66, -0.36, 35.36], [-6.67, 1.41, 32.84], [-4.12, -0.36, 32.84], [-4.11, 1.41, 30.32], [-6.66, -0.37, 30.27], [-6.55, 1.39, 27.76], [-4.12, -0.54, 28.0]], "relaxed_positions_A": [[-8.16, 0.0, 7.0], [-6.12, 1.18, 7.81], [-8.16, 2.36, 8.65], [-6.12, 1.18, 10.29], [-8.17, 2.36, 11.13], [-8.17, 0.0, 11.97], [-8.17, 2.36, 13.63], [-8.17, 0.0, 14.47], [-6.12, 1.18, 15.3], [-8.17, 0.0, 16.97], [-6.12, 1.18, 17.8], [-8.17, 2.36, 18.63], [-6.12, 1.18, 20.3], [-8.19, 2.34, 21.12], [-8.22, 0.02, 22.01], [-8.18, 2.36, 23.7], [-8.25, 0.03, 24.53], [-6.29, 1.25, 25.45], [-4.08, 0.0, 7.0], [-2.04, 1.18, 7.81], [-4.08, 2.36, 8.65], [-2.04, 1.18, 10.29], [-4.08, 2.36, 11.13], [-4.08, 0.0, 11.97], [-4.08, 2.36, 13.63], [-4.08, 0.0, 14.47], [-2.04, 1.18, 15.3], [-4.08, 0.0, 16.97], [-2.04, 1.18, 17.8], [-4.08, 2.36, 18.63], [-2.04, 1.18, 20.3], [-4.08, 2.37, 21.12], [-4.08, 0.02, 21.91], [-4.08, 2.1, 23.63], [-4.08, -0.14, 24.44], [-1.88, 1.26, 25.45], [-6.12, 3.54, 7.0], [-4.08, 4.71, 7.81], [-6.12, -1.18, 8.65], [-4.08, 4.72, 10.29], [-6.13, -1.18, 11.13], [-6.12, 3.54, 11.97], [-6.12, -1.18, 13.63], [-6.12, 3.54, 14.47], [-4.08, 4.71, 15.3], [-6.12, 3.54, 16.97], [-4.08, 4.71, 17.8], [-6.12, -1.18, 18.63], [-4.08, 4.71, 20.3], [-6.1, -1.17, 21.17], [-6.18, 3.5, 21.91], [-6.28, -1.0, 23.64], [-6.0, 3.51, 24.3], [-4.08, 4.69, 23.56], [-10.2, -3.53, 7.0], [-8.16, -2.36, 7.81], [-10.2, -1.18, 8.65], [-8.16, -2.36, 10.29], [-0.0, 2.36, 11.13], [0.0, 0.0, 11.97], [-10.21, -1.18, 13.63], [0.0, 0.0, 14.47], [-8.17, -2.36, 15.3], [0.0, 0.0, 16.97], [-8.17, -2.36, 17.8], [-10.21, -1.18, 18.63], [-8.17, -2.36, 20.3], [-10.19, -1.19, 21.12], [-10.15, -3.51, 22.01], [-10.2, -1.17, 23.7], [0.09, 7.1, 24.54], [-7.67, -2.27, 25.51], [-2.04, 3.54, 7.0], [-10.2, 1.18, 7.81], [-2.04, 5.89, 8.65], [-10.21, 1.18, 10.29], [-2.04, 5.89, 11.13], [-2.04, 3.54, 11.97], [-2.04, 5.89, 13.63], [-2.04, 3.54, 14.47], [0.0, 4.71, 15.3], [-2.04, 3.54, 16.97], [0.0, 4.71, 17.8], [-2.04, 5.89, 18.63], [0.0, 4.71, 20.3], [-2.06, 5.9, 21.17], [-1.99, 3.5, 21.91], [-1.89, 6.08, 23.64], [-2.17, 3.51, 24.3], [-0.54, 4.82, 25.53], [-1.55, 1.42, 37.73], [-9.21, 3.19, 37.7], [-9.21, -2.11, 35.25], [-1.55, -0.34, 35.29], [-1.56, 1.43, 32.76], [-9.21, 3.19, 32.76], [-9.25, -2.1, 30.31], [-1.56, -0.4, 30.17], [-1.73, 1.42, 27.69], [-9.24, 3.19, 27.97], [-6.66, -2.11, 37.73], [-4.11, 3.19, 37.7], [-4.11, 4.96, 35.25], [-6.65, 3.19, 35.29], [-6.66, -2.11, 32.76], [-4.11, 3.19, 32.76], [-4.11, 4.93, 30.37], [-6.7, 3.24, 30.18], [-6.81, -2.12, 27.66], [-4.1, 3.55, 27.65], [-1.55, 4.96, 37.73], [-9.21, -0.34, 37.7], [-9.21, 1.43, 35.25], [-1.55, 3.19, 35.29], [-1.56, 4.96, 32.76], [-9.21, -0.34, 32.76], [-9.18, 1.43, 30.33], [-1.53, 3.25, 30.19], [-1.4, 4.96, 27.67], [-9.14, -0.3, 27.96], [-6.66, 1.42, 37.73], [-4.11, -0.34, 37.7], [-4.11, 1.43, 35.25], [-6.65, -0.34, 35.29], [-6.66, 1.43, 32.76], [-4.11, -0.34, 32.76], [-4.11, 1.43, 30.28], [-6.67, -0.4, 30.17], [-6.47, 1.41, 27.68], [-4.1, -0.63, 27.87]], "largest_force_eV_per_A": 0.059}, "notes_on_the_results": {"warnings": ["The joined cell has rearranged, moving an atom of F in SrF₂ by 1.7 Å, and another search could end elsewhere."]}, "run_times": ["structure search with the learned potential PET-MAD and D3 (130 atoms): 192 s on 16 vCPUs (AMD EPYC).", "r²SCAN+rVV10 potentials and edges of a bulk crystal in our DFT code (3 atoms): 8 s on 16 vCPUs (Intel Xeon).", "HSE06 band edges of a bulk crystal in our DFT code (3 atoms): 9 s on 16 vCPUs (Intel Xeon).", "r²SCAN+rVV10 relaxation of a slab in our DFT code, 3 runs (40 to 130 atoms): 24 to 1,330 s each on 16 vCPUs (AMD EPYC, Intel Xeon).", "r²SCAN+rVV10 single point of a slab in our DFT code (130 atoms): 367 s on 60 vCPUs (Intel Xeon).", "r²SCAN+rVV10 single point of a slab in our DFT code, 2 runs (40 to 90 atoms): 46 to 186 s each on 16 vCPUs (AMD EPYC, Intel Xeon)."]}